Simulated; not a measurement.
{"property": "wetting of a surface by a metal: the energies of its first pseudomorphic layers", "metal": "Ir", "substrate": "bare TaC(100)", "series": ["Whole layers on bare TaC(100), by the metal", "Whole layers of Ir, by the substrate"], "slab": "The slab was cut from the bulk crystal, with 8 atomic layers. The lowest 2 are held at the bulk's places. Its cell has 16 atoms. ", "method": "Plane-wave PAW DFT, with a dipole correction, a 15×15 k-mesh and 0.15 eV of Gaussian smearing, from which the energies are extrapolated to none. r²SCAN+rVV10 (cutoff 570 eV) chose the structures. PBEsol (420 eV), rev-vdW-DF2 (420 eV) and RPBE (420 eV) relaxed those again wherever they give a value, with no wider search. All are on r²SCAN+rVV10's lattice. In the DFT code each final energy had a search for lower electronic states with collinear spins, which doesn't try every magnetic order. There is no spin–orbit, zero-point or thermal term, and no vibrations were calculated. The free atom is in each method's lowest state, which needn't be the real atom's.", "search": "Each layer has one atom in the face's smallest cell. It was relaxed from several symmetric places on each of the lowest stacks so far. Each method then relaxed the best again from a shifted start with no symmetry, while the other places may be saddles. The face's smallest cell allows nothing with a longer period, such as a slightly denser or looser layer, a dislocation, a ripple, or an alloy or antiferromagnetic order within a layer, any of which could lie lower. The clean face is unreconstructed too, which favours wetting where the real one reconstructs.", "definitions": "A layer's energy is the best stack's with it less the best without it, for each atom, over the unstrained bulk metal. If the first is negative, a whole layer is lower than large islands on this bare surface, so the metal wets it in equilibrium. If it's positive, this pseudomorphic layer alone doesn't wet.", "known_errors": "This method missed our own mark against measurements. In r²SCAN+rVV10 the first layer's sign gave the observed growth in 29 of 35 pairs, and wrongly said 'wets' in 1 and 'does not wet' in 5, while guessing that metals alone are wetted gets 29. Most of the latter misses are cobalt's. Real growth needn't be in equilibrium, and no nitride or carbide was among those pairs. On twelve of their own faces, metals' layers, which should be zero, were within 0.04 eV of it (about 1% of their cohesive energies). The smallest cell can hold a layer that isn't stable. ", "layers'_energies_over_the_bulk_metal_eV": {"layer 1": {"r²SCAN+rVV10": 1.04, "PBEsol": 1.03, "rev-vdW-DF2": 0.92, "RPBE": 0.9}, "layer 2": {"r²SCAN+rVV10": 0.86, "PBEsol": 0.78, "rev-vdW-DF2": 0.75, "RPBE": 0.71}, "layer 3": {"r²SCAN+rVV10": 0.11, "PBEsol": 0.13, "rev-vdW-DF2": 0.17, "RPBE": 0.22}}, "agreement_on_the_sign": {"layer 1": "all 4 methods agree", "layer 2": "all 4 methods agree", "layer 3": "all 4 methods agree"}, "first_layer's_change_of_the_surface_energy_J_per_m2": {"r²SCAN+rVV10": 1.68, "PBEsol": 1.66, "rev-vdW-DF2": 1.49, "RPBE": 1.46}, "first_layer's_binding_against_free_atoms_eV": {"r²SCAN+rVV10": 6.54, "PBEsol": 7.35, "rev-vdW-DF2": 6.79, "RPBE": 5.63}, "free_atom's_unpaired_electrons": {"r²SCAN+rVV10": 3.0, "PBEsol": 3.0, "rev-vdW-DF2": 3.0, "RPBE": 3.0}, "bulk_metal_cohesive_energy_eV": {"r²SCAN+rVV10": 7.58, "PBEsol": 8.38, "rev-vdW-DF2": 7.71, "RPBE": 6.53}, "in_r²SCAN+rVV10": {"surface_cell_ang": [[2.62, -1.747], [1.747, 2.62]], "bulk_metal": "fcc, with a = 3.834 Å", "principal_strains_of_the_layers_percent": {"against its own fcc (100)": [16.2, 16.2], "against bcc (100) at the same volume per atom": [3.5, 3.5]}, "clean_slab": {"work_function_eV": 3.68}, "with 1 layer": {"neighbours_beneath_from_the_first_layer_up": ["1 C at 1.93 Å, and straight above C at a depth of 1.93 Å"], "top_layer's_other_places_over_this_one_eV": {"1 Ta at 2.33 Å, and straight above Ta at a depth of 2.33 Å": 1.61}, "bader_charges_from_the_first_layer_up_e": [-0.43], "Hirshfeld_moments_from_the_first_layer_up_muB": [0.0], "top_layer's_d_band_centre_within_-10_to_8_eV_of_the_Fermi_level_eV": -2.0, "work_function_eV": 4.49, "atoms_ang": ["Ta 0.000 0.000 2.000", "C 2.184 0.437 2.000", "C 0.000 0.000 4.227", "Ta 2.184 0.437 4.227", "Ta 0.000 0.000 6.427", "C 2.184 0.437 6.456", "C 0.000 0.000 8.646", "Ta 2.184 0.437 8.698", "Ta 0.000 0.000 10.896", "C 2.184 0.437 10.881", "C 0.000 0.000 13.131", "Ta 2.184 0.437 13.059", "Ta 0.000 0.000 15.324", "C 2.184 0.437 15.360", "Ta 2.184 0.437 17.612", "C 0.000 0.000 17.436", "Ir 0.000 0.000 19.370"]}, "with 2 layers": {"neighbours_beneath_from_the_first_layer_up": ["1 C at 2.00 Å, and straight above C at a depth of 2.00 Å", "4 Ir at 2.58 Å, and straight above Ta at a depth of 3.31 Å"], "bader_charges_from_the_first_layer_up_e": [-0.08, -0.11], "Hirshfeld_moments_from_the_first_layer_up_muB": [0.0, 0.0], "top_layer's_d_band_centre_within_-10_to_8_eV_of_the_Fermi_level_eV": -1.94, "work_function_eV": 5.69, "atoms_ang": ["Ta 0.000 0.000 2.000", "C 2.184 0.437 2.000", "C 0.000 0.000 4.227", "Ta 2.184 0.437 4.227", "Ta 0.000 0.000 6.444", "C 2.184 0.437 6.452", "C 0.000 0.000 8.656", "Ta 2.184 0.437 8.692", "Ta 0.000 0.000 10.890", "C 2.184 0.437 10.898", "C 0.000 0.000 13.122", "Ta 2.184 0.437 13.096", "Ta 0.000 0.000 15.317", "C 2.184 0.437 15.358", "Ta 2.184 0.437 17.512", "C 0.000 0.000 17.525", "Ir 0.000 0.000 19.521", "Ir 2.184 0.437 20.824"]}, "with 3 layers": {"neighbours_beneath_from_the_first_layer_up": ["1 C at 1.99 Å, and straight above C at a depth of 1.99 Å", "4 Ir at 2.65 Å, and straight above Ta at a depth of 3.34 Å", "4 Ir at 2.55 Å and 1 Ir at 2.68 Å, and straight above Ir at a depth of 2.68 Å"], "bader_charges_from_the_first_layer_up_e": [-0.2, 0.03, -0.1], "Hirshfeld_moments_from_the_first_layer_up_muB": [0.0, 0.0, 0.0], "top_layer's_d_band_centre_within_-10_to_8_eV_of_the_Fermi_level_eV": -2.19, "work_function_eV": 4.68, "atoms_ang": ["Ta 0.000 0.000 2.000", "C 2.184 0.437 2.000", "C 0.000 0.000 4.227", "Ta 2.184 0.437 4.227", "Ta 0.000 0.000 6.433", "C 2.183 0.437 6.455", "C -0.001 0.000 8.650", "Ta 2.183 0.437 8.696", "Ta -0.001 0.001 10.894", "C 2.182 0.437 10.888", "C -0.002 0.001 13.125", "Ta 2.182 0.438 13.073", "Ta -0.002 0.001 15.320", "C 2.182 0.438 15.362", "Ta 2.181 0.438 17.564", "C -0.002 0.001 17.474", "Ir -0.005 0.003 19.461", "Ir 2.179 0.440 20.904", "Ir 4.363 0.876 22.142"]}}, "run_times": ["r²SCAN+rVV10 relaxation of a clean slab (16 atoms): 367 s on 16 vCPUs (Intel Xeon).", "r²SCAN+rVV10 relaxation of whole layers, with the search for lower states, in the DFT code, 7 runs (17 to 19 atoms): 251 to 1,286 s each on 16 vCPUs (AMD EPYC, Intel Xeon).", "r²SCAN+rVV10 relaxation of whole layers from a shifted start, with no symmetry, in the DFT code, 7 runs (17 to 19 atoms): 111 to 350 s each on 16 vCPUs (AMD EPYC, Intel Xeon).", "PBEsol relaxation of a clean slab (16 atoms): 26 s on 16 vCPUs (Intel Xeon).", "PBEsol relaxation of whole layers, with the search for lower states, in the DFT code, 3 runs (17 to 19 atoms): 90 to 211 s each on 16 vCPUs (AMD EPYC, Intel Xeon).", "PBEsol relaxation of whole layers from a shifted start, with no symmetry, in the DFT code, 3 runs (17 to 19 atoms): 66 to 249 s each on 16 vCPUs (AMD EPYC, Intel Xeon).", "rev-vdW-DF2 relaxation of a clean slab (16 atoms): 38 s on 16 vCPUs (Intel Xeon).", "rev-vdW-DF2 relaxation of whole layers, with the search for lower states, in the DFT code, 3 runs (17 to 19 atoms): 83 to 257 s each on 16 vCPUs (AMD EPYC, Intel Xeon).", "rev-vdW-DF2 relaxation of whole layers from a shifted start, with no symmetry, in the DFT code, 3 runs (17 to 19 atoms): 63 to 135 s each on 16 vCPUs (AMD EPYC, Intel Xeon).", "RPBE relaxation of a clean slab (16 atoms): 18 s on 16 vCPUs (AMD EPYC).", "RPBE relaxation of whole layers, with the search for lower states, in the DFT code, 3 runs (17 to 19 atoms): 148 to 211 s each on 16 vCPUs (AMD EPYC, Intel Xeon).", "RPBE relaxation of whole layers from a shifted start, with no symmetry, in the DFT code, 3 runs (17 to 19 atoms): 49 to 157 s each on 16 vCPUs (AMD EPYC, Intel Xeon).", "r²SCAN+rVV10 single point of a clean slab, with the search for lower states, in the DFT code (16 atoms): 195 s on 16 vCPUs (AMD EPYC).", "r²SCAN+rVV10 states of a free atom in the DFT code (1 atoms): 242 s on 8 vCPUs (AMD EPYC).", "r²SCAN+rVV10 relaxation of a bulk metal in the DFT code (1 atoms): 12 s on 8 vCPUs (AMD EPYC).", "PBEsol single point of a clean slab, with the search for lower states, in the DFT code (16 atoms): 288 s on 16 vCPUs (Intel Xeon).", "PBEsol states of a free atom in the DFT code (1 atoms): 30 s on 8 vCPUs (AMD EPYC).", "PBEsol relaxation of a bulk metal in the DFT code (1 atoms): 8 s on 8 vCPUs (AMD EPYC).", "rev-vdW-DF2 single point of a clean slab, with the search for lower states, in the DFT code (16 atoms): 115 s on 16 vCPUs (AMD EPYC).", "rev-vdW-DF2 states of a free atom in the DFT code (1 atoms): 164 s on 8 vCPUs (AMD EPYC).", "rev-vdW-DF2 relaxation of a bulk metal in the DFT code (1 atoms): 7 s on 8 vCPUs (AMD EPYC).", "RPBE single point of a clean slab, with the search for lower states, in the DFT code (16 atoms): 131 s on 16 vCPUs (AMD EPYC).", "RPBE states of a free atom in the DFT code (1 atoms): 49 s on 8 vCPUs (AMD EPYC).", "RPBE relaxation of a bulk metal in the DFT code (1 atoms): 9 s on 8 vCPUs (AMD EPYC)."]}